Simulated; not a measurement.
{"material": "Pm-3m ThTe(100) on I4/mcm RbN₃(001)", "family": "metals on semiconductors and insulators", "design": {"substrate": "RbN3", "film": "ThTe", "fit": 1}, "method": "One abrupt interface between two stoichiometric slabs in vacuum, at 0 K, with the film strained to the substrate. Indices are on the axes of each space group's standard setting. Each crystal was relaxed beforehand in r²SCAN+rVV10 in VASP. The learned potential PET-MAD ranked its faces and endings, and with D3 chose the arrangement, and but for magnetic metals and some other magnets set the film's thinning and inner displacements and each slab's far face, which DFT holds as they are. r²SCAN+rVV10 in our DFT code (PAW, 480 eV, dipole correction) relaxed up to 6 Å on each side of the interface, and the same atoms of each slab alone, for up to three pairs of endings. The values are those of the pair with the highest work of separation less the cost of its two cuts, which is the potential's less what the bare slabs gain in DFT. Band edges are those of the unstrained bulk crystals in HSE06, plus any spin–orbit shift from r²SCAN in VASP, lined up by the atoms' potentials in each slab's middle, and followed to the interface along any field there.", "check_against_measurements": {"summary": "The barriers were compared with published measurements on 249 pairs, whatever face was measured and with a pair's two barriers related by its measured gap, and were 0.45 eV off for electrons and 0.53 for holes (root mean square), with the largest misses on wide gaps. Their differences between two substrates under one metal beat predicting none, though for electrons only narrowly without the gaps of over 5 eV, but those between two metals on one substrate didn't: they were 0.44 eV off against 0.38, though 70% of those measured at 0.2 eV or more had the right sign. The works were compared with those of 62 pairs, mostly from liquid drops on ceramics or glass and then raised by 28% (the median by which the solid metals' calculated surface energies exceed their liquids' measured surface tensions), and were 0.76 J/m² too high on average, most of all on nitrides, SiC and diamond, and their differences were worse than predicting none (1.04 against 0.54 J/m²). The dipole is unchecked. Where two metals' barriers were calculated to differ by 0.65 eV or more, the measured difference was typically a third of that, so a ranking of metals is the calculation's, and may not hold in real contacts. The 25 electron barriers that were calculated at 0.6 eV or less, with 1.5 eV or more for holes, were 0.5 eV too low on average. About a fifth of the library was added after this comparison: most of its magnets, ordered alloys and semimetals, every crystal of over 24 atoms, and those with Pr, Nd or a noble gas. Eleven electron barriers with those metals, seven of them Cr's, were then 0.77 eV off, or 0.43 without Cr on BN, which was 2.2 eV too low. Three more were stopped unfinished.", "properties": {"electron barrier": {"bar": "missed, with an error in a change of substrate of 0.63 eV, against a bar of 0.40 and 1.31 for predicting no change", "least_change_taken_as_resolved": "0.65 eV"}, "hole barrier": {"bar": "missed, with an error in a change of substrate of 0.80 eV, against a bar of 0.40 and 1.71 for predicting no change", "least_change_taken_as_resolved": "0.8 eV"}}, "failed": {"a barrier's change between two metals on one substrate": "an error of 0.44 eV, against a bar of 0.40 and 0.38 for predicting no change", "work of separation": "an error in a change of 1.04 J/m², against a bar of 0.45 and 0.54 for predicting no change"}}, "known_limit": "Against measurements of liquid metals on crystals with a gap, this method's works of separation did worse than predicting no change. They are those of ideal, clean faces, and can be many times the measured ones, above all on diamond, SiC and nitrides.", "warnings": ["Nothing tests how far the two crystals would react in time, or whether this interface could be grown. Other faces, endings or oxygen contents can give very different values."], "caution": "Some of these results are doubtful; see the notes after them.", "substrate": {"formula": "RbN3", "space_group": "I4/mcm", "lattice_lengths_A": [6.255, 6.255, 7.357], "face": "(001)", "cells_in_the_ending": 1, "outer_planes_before_relaxing": "N₃, Rb₂ at 1.8 Å (the cut goes through a plane of N₆, and leaves it partly filled, with N₃)", "on_the_relaxed_bare_face": "each element's outermost atom lies at a depth of 0.0 Å for N and 1.5 Å for Rb", "hse06_gap_eV": 5.56, "r2scan_rvv10_gap_without_spin_orbit_coupling_eV": 4.67, "spin_orbit_coupling_included": true, "bare_ionisation_energy_eV": 6.99, "bare_electron_affinity_eV": 1.43}, "film": {"formula": "ThTe", "space_group": "Pm-3m", "lattice_lengths_A": [3.852, 3.852, 3.852], "face": "(100)", "cells_in_the_ending": 1, "outer_planes_before_relaxing": "Th, Te at 1.9 Å", "on_the_relaxed_bare_face": "each element's outermost atom lies at a depth of 0.0 Å for Th and 1.7 Å for Te", "note": "The lattice lengths are the unstrained crystal's, and the bare levels the strained film's.", "bare_work_function_eV": 3.96}, "fit": "5 cells of ThTe(100) on 2 of RbN₃(001), with [02-1] along [1-10], in 78.3 Å² and 110 atoms; the film is strained by +2.7% and +2.7% in the plane and −1.8% along its normal", "values": {"electron_barrier_eV": 1.75, "hole_barrier_eV": 3.81, "work_of_separation_J_per_m2": 2.36, "shortest_distance_across_A": 2.28, "interface_dipole_eV": 0.78}, "standard_errors": {}, "definitions": {"electron_barrier_eV": "The substrate's conduction edge less the Fermi level.", "hole_barrier_eV": "The Fermi level less the substrate's valence edge.", "work_of_separation_J_per_m2": "The energy to part the interface into two relaxed slabs, with the film still strained.", "shortest_distance_across_A": "The shortest distance between an atom of the substrate and one of the film.", "interface_dipole_eV": "How far joining raises the film's levels against the substrate's, from where a common vacuum level puts them."}, "search": ["the learned potential PET-MAD, with D3's dispersion, relaxed 48 placings of 4 pairs of endings, and has a work of separation of 2.23 J/m² for this one", "RbN₃ ends, before relaxing and in one cell of its face, in N₃, Rb₂ at 1.8 Å (the cut goes through a plane of N₆, and leaves it partly filled, with N₃)", "ThTe ends, before relaxing and in one cell of its face, in Th, Te at 1.9 Å"], "other_endings": [], "bonding": "shortest distance across 2.28 Å (Th–N, the film's atom first); contacts within 1.17 times their covalent radii and 0.7 Å of both atoms' shortest: Th–N 15.3 per nm² at 2.28–2.68 Å", "structure": {"cell_A": [[6.255, 6.255, 0.0], [-6.255, 6.255, 0.0], [0.0, 0.0, 43.2]], "symbols": "N N N Rb Rb N N N N N N Rb Rb N N N N N N Rb Rb N N N N N N Rb Rb N N N N N N Rb Rb N N N N N N Rb Rb N N N N N N Rb Rb N N N N N N Rb Rb N N N N N N Rb Rb N N N N N N Rb Rb N N N Te Th Te Th Te Th Te Th Te Th Te Th Te Th Te Th Te Th Te Th Te Th Te Th Te Th Te Th Te Th", "substrate_atoms": 80, "positions_from_the_learned_potential_A": [[-3.11, 6.25, 6.98], [-3.95, 7.08, 6.98], [3.98, 5.42, 6.98], [-6.25, 6.25, 8.51], [-3.12, 9.38, 8.51], [0.01, 3.13, 10.41], [-3.13, 6.25, 10.34], [-0.83, 10.21, 10.41], [0.84, 2.29, 10.4], [2.3, 5.42, 10.34], [-2.3, 7.08, 10.34], [3.13, 3.13, 12.26], [0.0, 0.0, 12.26], [-3.13, 6.26, 14.1], [0.0, 3.13, 14.1], [-3.96, 7.09, 14.1], [3.96, 5.42, 14.1], [-0.84, 8.55, 14.1], [0.84, 3.96, 14.1], [0.0, 0.0, 15.94], [3.13, 3.13, 15.94], [0.0, 3.13, 17.78], [-3.13, 6.26, 17.78], [-0.84, 10.22, 17.78], [0.84, 2.29, 17.78], [2.29, 5.42, 17.78], [-2.29, 7.09, 17.78], [3.12, 3.13, 19.58], [-0.0, 0.0, 19.6], [-3.13, 6.25, 21.59], [-0.0, 3.1, 21.59], [-3.96, 7.09, 21.64], [3.96, 5.42, 21.63], [-0.85, 8.58, 21.61], [0.83, 3.93, 21.6], [0.01, 12.5, 23.4], [3.12, 3.13, 23.33], [-3.75, 5.39, 25.79], [4.18, 5.82, 25.9], [-4.22, 6.71, 25.9], [3.14, 6.25, 6.98], [2.31, 7.08, 6.98], [-2.28, 5.42, 6.98], [0.01, 6.25, 8.51], [-3.12, 3.13, 8.51], [0.01, 9.38, 10.41], [3.13, 6.25, 10.34], [-0.83, 3.96, 10.41], [0.84, 8.55, 10.4], [-3.96, 5.42, 10.34], [3.96, 7.08, 10.34], [3.13, 9.38, 12.26], [0.0, 6.26, 12.26], [3.13, 6.26, 14.1], [-0.0, 9.38, 14.1], [2.29, 7.09, 14.1], [-2.29, 5.42, 14.1], [-0.84, 2.29, 14.1], [0.84, 10.22, 14.1], [0.0, 6.26, 15.94], [3.13, 9.38, 15.94], [-0.0, 9.38, 17.78], [3.13, 6.26, 17.78], [-0.84, 3.96, 17.78], [0.84, 8.55, 17.78], [-3.96, 5.42, 17.78], [3.96, 7.09, 17.78], [3.12, 9.38, 19.57], [-0.0, 6.26, 19.54], [3.14, 6.25, 21.6], [-0.01, 9.4, 21.59], [2.31, 7.09, 21.57], [-2.31, 5.41, 21.55], [-0.83, 2.27, 21.59], [0.82, 10.23, 21.58], [-0.02, 6.25, 23.14], [3.13, 9.37, 23.29], [3.73, 7.14, 25.79], [1.52, 10.64, 25.82], [-1.53, 1.89, 25.82], [-0.62, 4.37, 36.22], [-1.87, 6.86, 34.56], [-0.62, 4.37, 32.54], [-1.87, 6.86, 30.71], [-0.57, 4.44, 28.69], [-2.13, 6.74, 27.05], [-3.12, 9.37, 36.22], [1.88, 5.61, 34.56], [-3.12, 9.37, 32.54], [1.89, 5.64, 30.72], [3.12, 3.14, 28.67], [2.1, 5.8, 27.05], [4.38, 6.87, 36.22], [3.13, 9.36, 34.56], [4.39, 6.87, 32.54], [-3.12, 3.12, 30.77], [4.45, 6.92, 28.96], [3.12, 9.39, 27.05], [-4.38, 5.62, 36.22], [0.63, 1.86, 34.56], [-4.37, 5.62, 32.54], [0.66, 1.9, 30.72], [-4.44, 5.6, 28.97], [0.54, 1.85, 26.9], [0.63, 8.12, 36.22], [-0.62, 10.62, 34.56], [0.63, 8.12, 32.54], [-0.65, 10.6, 30.72], [0.56, 8.1, 28.7], [-0.56, 10.7, 26.91]], "relaxed_positions_A": [[-3.11, 6.25, 6.98], [-3.95, 7.08, 6.98], [3.98, 5.42, 6.98], [-6.25, 6.25, 8.51], [-3.12, 9.38, 8.51], [0.01, 3.13, 10.41], [-3.13, 6.25, 10.34], [-0.83, 10.21, 10.41], [0.84, 2.29, 10.4], [2.3, 5.42, 10.34], [-2.3, 7.08, 10.34], [3.13, 3.13, 12.26], [0.0, 0.0, 12.26], [-3.13, 6.26, 14.1], [0.0, 3.13, 14.1], [-3.96, 7.09, 14.1], [3.96, 5.42, 14.1], [-0.84, 8.55, 14.1], [0.84, 3.96, 14.1], [0.0, 0.0, 15.94], [3.13, 3.13, 15.94], [0.0, 3.13, 17.78], [-3.13, 6.26, 17.78], [-0.84, 10.22, 17.78], [0.84, 2.29, 17.78], [2.29, 5.42, 17.78], [-2.29, 7.09, 17.78], [3.13, 3.13, 19.63], [-0.0, 0.0, 19.65], [-3.15, 6.26, 21.48], [0.0, 3.11, 21.46], [-3.97, 7.09, 21.53], [3.97, 5.42, 21.53], [-0.84, 8.57, 21.42], [0.84, 3.94, 21.41], [0.0, 12.51, 23.45], [3.12, 3.13, 23.41], [-3.72, 5.38, 25.63], [4.14, 5.8, 25.82], [-4.15, 6.73, 25.82], [3.14, 6.25, 6.98], [2.31, 7.08, 6.98], [-2.28, 5.42, 6.98], [0.01, 6.25, 8.51], [-3.12, 3.13, 8.51], [0.01, 9.38, 10.41], [3.13, 6.25, 10.34], [-0.83, 3.96, 10.41], [0.84, 8.55, 10.4], [-3.96, 5.42, 10.34], [3.96, 7.08, 10.34], [3.13, 9.38, 12.26], [0.0, 6.26, 12.26], [3.13, 6.26, 14.1], [0.0, 9.38, 14.1], [2.29, 7.09, 14.1], [-2.29, 5.42, 14.1], [-0.84, 2.29, 14.1], [0.84, 10.22, 14.1], [0.0, 6.26, 15.94], [3.13, 9.38, 15.94], [0.0, 9.38, 17.78], [3.13, 6.26, 17.78], [-0.84, 3.96, 17.78], [0.84, 8.55, 17.78], [-3.96, 5.42, 17.78], [3.96, 7.09, 17.78], [3.13, 9.38, 19.62], [-0.0, 6.25, 19.59], [3.15, 6.25, 21.48], [-0.01, 9.4, 21.46], [2.32, 7.09, 21.44], [-2.32, 5.42, 21.44], [-0.83, 2.28, 21.51], [0.83, 10.23, 21.5], [-0.01, 6.25, 23.18], [3.12, 9.38, 23.34], [3.71, 7.15, 25.63], [1.52, 10.67, 25.8], [-1.52, 1.86, 25.8], [-0.64, 4.38, 36.24], [-1.89, 6.88, 34.57], [-0.63, 4.38, 32.55], [-1.89, 6.89, 30.67], [-0.64, 4.41, 28.75], [-2.12, 6.77, 26.93], [-3.14, 9.38, 36.24], [1.87, 5.63, 34.57], [-3.13, 9.39, 32.55], [1.88, 5.63, 30.68], [3.12, 3.13, 28.74], [2.11, 5.76, 26.92], [4.37, 6.88, 36.24], [3.12, 9.38, 34.57], [4.37, 6.89, 32.55], [-3.13, 3.13, 30.73], [4.41, 6.91, 28.92], [3.12, 9.39, 26.97], [-4.39, 5.63, 36.24], [0.62, 1.87, 34.57], [-4.38, 5.63, 32.55], [0.62, 1.89, 30.68], [-4.43, 5.6, 28.92], [0.56, 1.87, 26.77], [0.62, 8.13, 36.24], [-0.64, 10.63, 34.57], [0.62, 8.14, 32.55], [-0.63, 10.63, 30.68], [0.63, 8.11, 28.76], [-0.58, 10.66, 26.78]], "largest_force_eV_per_A": 0.039}, "notes_on_the_results": {"warnings": ["RbN₃'s bare levels, and so the dipole, are those of its partly filled plane, and may be far from a real surface's. So may the line-up, where the crystals hardly bond.", "The joined cell has rearranged, moving an atom of N in RbN₃ by 2.0 Å, and another search could end elsewhere."]}, "run_times": ["structure search with the learned potential PET-MAD and D3 (110 atoms): 271 s on 16 vCPUs (Intel Xeon).", "r²SCAN+rVV10 potentials and edges of a bulk crystal in our DFT code (8 atoms): 7 s on 16 vCPUs (AMD EPYC).", "HSE06 band edges of a bulk crystal in our DFT code (8 atoms): 7 s on 16 vCPUs (AMD EPYC).", "r²SCAN+rVV10 relaxation of a slab in our DFT code, 3 runs (30 to 110 atoms): 49 to 314 s each on 16 vCPUs (Intel Xeon).", "r²SCAN+rVV10 single point of a slab in our DFT code, 3 runs (30 to 110 atoms): 49 to 205 s each on 16 vCPUs (Intel Xeon)."]}